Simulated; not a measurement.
{"series": "Core-level shifts of the host's atoms around a guest on a site of Zn next to a vacancy of O in wurtzite ZnO", "what_changes": "the guest and the charge, and with them at times the shape or the kind of site", "about": "These values are gathered from the members' own records, and the series may have further members that aren't given here. A pair of members is compared in the methods that have both. The methods disagree on it if two put it in opposite orders, each by more than any stated margin, and it's otherwise too close to tell if one is within that margin. Signs are counted likewise. A percentage is null where the mean size is within the margin. Agreement between methods doesn't show that they're right.", "quantities": [{"quantity": "the O 1s shift of any O that is bonded to H, or else of the defect's own O, or else of the one whose bonds it changes most, or if our count of bonds finds none, of the one within 5.5 Å that has the largest initial-state shift, against its own site in the perfect crystal (or, if it's on none, the mean of the sites), in eV", "methods_and_checks": ["Each is a ΔSCF shift in VASP, with a whole core hole, on r²SCAN's structure in a cell of 140 sites, and is positive for a higher binding energy. A small v is a vacancy. This method missed its lab check: r²SCAN's shifts of hosts' atoms were a mean 56% off those measured for the same bonds at surfaces, at interfaces and in films, mostly too large at charged defects and too small at neutral ones, and its shifts of guests were 89% off. That of Si–H in silicon had the wrong sign, and no metal's line was checked."], "members": [{"member": "Ag_Zn–v_O(+1)", "note": "The O is on or near a site of its own, 2.3 Å from the nearest part of the defect, and has 3 Zn at 1.93 to 1.94 Å and 1 Ag at 2.28 Å. Another O's initial-state shift in r²SCAN is the other way, +0.70 eV against this one's -0.05.", "r²SCAN": -0.27, "HSE06": -0.26, "PBEsol": -0.23}, {"member": "Ag_Zn–v_O(-1)", "note": "The O is on or near a site of its own, 2.4 Å from the nearest part of the defect, and has 3 Zn at 1.93 to 1.94 Å and 1 Ag at 2.36 Å.", "r²SCAN": -1.06, "HSE06": -1.12, "PBEsol": -1.0}, {"member": "Cu_Zn–v_O(+1)", "note": "The O is on or near a site of its own, 1.9 Å from the nearest part of the defect, and has 1 Cu at 1.88 Å and 3 Zn at 1.93 to 1.98 Å. With the hole the far atoms feel only part of the charge that they do of a hole in the perfect crystal (72% in PBEsol). So some charge may have fallen towards that hole, or another final state may lie close by, and this shift is less sure.", "r²SCAN": 0.19, "HSE06": 0.11, "PBEsol": 0.25}, {"member": "Cu_Zn–v_O(-1)", "note": "The O is on or near a site of its own, 2.2 Å from the nearest part of the defect, and has 3 Zn at 1.95 Å and 1 Cu at 2.16 Å.", "r²SCAN": -0.91, "HSE06": -0.99, "PBEsol": -0.84}, {"member": "In_Zn–v_O(+1)", "note": "The O is on or near a site of its own, 2.1 Å from the nearest part of the defect, and has 3 Zn at 1.99 to 2.00 Å and 1 In at 2.13 Å.", "r²SCAN": 0.42, "HSE06": 0.45, "PBEsol": 0.4}, {"member": "Li_Zn–v_O(+1)", "note": "The O is on or near a site of its own, 1.9 Å from the nearest part of the defect, and has 1 Li at 1.87 Å and 3 Zn at 1.93 to 1.95 Å. Another O's initial-state shift in r²SCAN is the other way, +0.71 eV against this one's -0.30.", "r²SCAN": -0.17, "HSE06": -0.18, "PBEsol": -0.17}, {"member": "Li_Zn–v_O(-1)", "note": "The O is on or near a site of its own, 1.9 Å from the nearest part of the defect, and has 1 Li at 1.90 Å and 3 Zn at 1.93 to 1.94 Å.", "r²SCAN": -0.89, "HSE06": -0.92, "PBEsol": -0.87}, {"member": "Na_Zn–v_O(+1)", "note": "The O is on or near a site of its own, 2.2 Å from the nearest part of the defect, and has 3 Zn at 1.91 to 1.92 Å and 1 Na at 2.16 Å. Another O's initial-state shift in r²SCAN is the other way, +0.73 eV against this one's -0.52.", "r²SCAN": -0.39, "HSE06": -0.4, "PBEsol": -0.37}, {"member": "Na_Zn–v_O(-1)", "note": "The O is on or near a site of its own, 2.2 Å from the nearest part of the defect, and has 3 Zn at 1.92 to 1.93 Å and 1 Na at 2.17 Å.", "r²SCAN": -1.08, "HSE06": -1.12, "PBEsol": -1.06}, {"member": "Sn_Zn–v_O(+2)", "note": "The O is on or near a site of its own, 2.1 Å from the nearest part of the defect, and has 3 Zn at 2.03 to 2.04 Å and 1 Sn at 2.06 Å.", "r²SCAN": 1.16, "HSE06": 1.22, "PBEsol": 1.08}], "agreement": {"margin": 0.1, "all methods": {"on_each_member's_sign": {"agree": 10, "disagree": 0}, "on_each_pair's_order": {"agree": 42, "disagree": 0, "too_close_to_tell": 3}}, "HSE06 against r²SCAN": {"on_each_member's_sign": {"agree": 10, "disagree": 0}, "on_each_pair's_order": {"agree": 42, "disagree": 0, "too_close_to_tell": 3}, "mean_difference": -0.021, "mean_absolute_difference_as_percent_of_the_mean_size": 6.3, "mean_absolute_difference_in_changes_between_members_as_percent_of_their_mean_size": 6.5}, "PBEsol against r²SCAN": {"on_each_member's_sign": {"agree": 10, "disagree": 0}, "on_each_pair's_order": {"agree": 42, "disagree": 0, "too_close_to_tell": 3}, "mean_difference": 0.019, "mean_absolute_difference_as_percent_of_the_mean_size": 6.0, "mean_absolute_difference_in_changes_between_members_as_percent_of_their_mean_size": 5.9}}}, {"quantity": "the Zn 2p shift of the defect's own Zn, or else of the one whose bonds it changes most, or if our count of bonds finds none, of the one within 5.5 Å that has the largest initial-state shift, against its own site in the perfect crystal (or, if it's on none, the mean of the sites), in eV", "methods_and_checks": ["Each is a ΔSCF shift in VASP, with a whole core hole, on r²SCAN's structure in a cell of 140 sites, and is positive for a higher binding energy. A small v is a vacancy. This method missed its lab check: r²SCAN's shifts of hosts' atoms were a mean 56% off those measured for the same bonds at surfaces, at interfaces and in films, mostly too large at charged defects and too small at neutral ones, and its shifts of guests were 89% off. That of Si–H in silicon had the wrong sign, and no metal's line was checked."], "members": [{"member": "Ag_Zn–v_O(+1)", "note": "The Zn is on or near a site of its own, 2.3 Å from the nearest part of the defect, and has 3 O at 1.89 to 1.91 Å.", "r²SCAN": 1.2, "HSE06": 1.39, "PBEsol": 1.08}, {"member": "Ag_Zn–v_O(-1)", "note": "The Zn is on or near a site of its own, 1.8 Å from the nearest part of the defect, and has 3 O at 2.00 to 2.02 Å and 1 Ag at 2.55 Å.", "r²SCAN": -0.2, "HSE06": -0.22, "PBEsol": -0.17}, {"member": "Cu_Zn–v_O(+1)", "note": "The Zn is on or near a site of its own, 2.4 Å from the nearest part of the defect, and has 3 O at 1.89 to 1.90 Å.", "r²SCAN": 1.26, "HSE06": 1.4, "PBEsol": 1.18}, {"member": "Cu_Zn–v_O(-1)", "note": "The Zn is on or near a site of its own, 1.7 Å from the nearest part of the defect, and has 3 O at 2.01 to 2.02 Å and 1 Cu at 2.52 Å.", "r²SCAN": -0.17, "HSE06": -0.2, "PBEsol": -0.15}, {"member": "In_Zn–v_O(+1)", "note": "The Zn is on or near a site of its own, 2.0 Å from the nearest part of the defect, and has 3 O at 1.94 to 1.96 Å.", "r²SCAN": 0.89, "HSE06": 0.92, "PBEsol": 0.86}, {"member": "Li_Zn–v_O(+1)", "note": "The Zn is on or near a site of its own, 2.4 Å from the nearest part of the defect, and has 3 O at 1.89 to 1.90 Å.", "r²SCAN": 1.38, "HSE06": 1.48, "PBEsol": 1.28}, {"member": "Li_Zn–v_O(-1)", "note": "The Zn is on or near a site of its own, 1.7 Å from the nearest part of the defect, and has 3 O at 2.02 Å and 2 Zn at 2.67 to 2.68 Å.", "r²SCAN": -0.12, "HSE06": -0.17, "PBEsol": -0.09}, {"member": "Na_Zn–v_O(+1)", "note": "The Zn is on or near a site of its own, 2.5 Å from the nearest part of the defect, and has 3 O at 1.88 to 1.89 Å.", "r²SCAN": 1.42, "HSE06": 1.53, "PBEsol": 1.32}, {"member": "Na_Zn–v_O(-1)", "note": "The Zn is on or near a site of its own, 1.7 Å from the nearest part of the defect, and has 3 O at 2.01 to 2.03 Å and 2 Zn at 2.72 to 2.73 Å.", "r²SCAN": -0.06, "HSE06": -0.11, "PBEsol": -0.04}, {"member": "Sn_Zn–v_O(+2)", "note": "The Zn is on or near a site of its own, 2.2 Å from the nearest part of the defect, and has 3 O at 1.90 to 1.92 Å.", "r²SCAN": 1.43, "HSE06": 1.5, "PBEsol": 1.38}], "agreement": {"margin": 0.1, "all methods": {"on_each_member's_sign": {"agree": 8, "disagree": 0, "too_close_to_tell": 2}, "on_each_pair's_order": {"agree": 33, "disagree": 0, "too_close_to_tell": 12}}, "HSE06 against r²SCAN": {"on_each_member's_sign": {"agree": 9, "disagree": 0, "too_close_to_tell": 1}, "on_each_pair's_order": {"agree": 33, "disagree": 0, "too_close_to_tell": 12}, "mean_difference": 0.049, "mean_absolute_difference_as_percent_of_the_mean_size": 9.7, "mean_absolute_difference_in_changes_between_members_as_percent_of_their_mean_size": 12.2}, "PBEsol against r²SCAN": {"on_each_member's_sign": {"agree": 8, "disagree": 0, "too_close_to_tell": 2}, "on_each_pair's_order": {"agree": 36, "disagree": 0, "too_close_to_tell": 9}, "mean_difference": -0.038, "mean_absolute_difference_as_percent_of_the_mean_size": 7.1, "mean_absolute_difference_in_changes_between_members_as_percent_of_their_mean_size": 8.5}}}]}